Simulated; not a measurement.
{"formula": "Fr2InGaCl6", "space_group": "Fm-3m", "property": "orbital make-up of the electronic states", "method": {"name": "r²SCAN+rVV10, with Löwdin's projections of the states", "program": "our DFT code", "known_error": "In our tests on 61 crystals, our DFT code and VASP agreed within 0.05 eV on a centre and 1 point on a share nine times in ten, but another choice of orbitals often changes a share by 10 to 60% of itself, and typically moves a centre by 0.1 eV, or by 0.3 for an early metal's d and 0.7 for a metal's p."}, "notes": ["Our DFT code projects the states on free atoms' orbitals, made orthogonal by Löwdin's method, and our own script averages over energy, so counts and shares are approximate.", "A shell's centre is the mean energy of the middle 80% of its filled states, over all its element's atoms, and its marks are the means around their 10% and 90% points. Its count includes its share of the bonds, so a formally empty shell has one too.", "Energies are from the valence-band top, and states are counted down to −17 eV. A shell may have gaps between its marks, so its centre is a mean and needn't be a level. Weight in a distant band can pull a mark far out, and the centre too.", "The shares of the highest filled and the lowest empty state are means over any states that are degenerate with them. Those within 0.3 eV can differ, since a flatter band nearby can outweigh that state.", "The rest of the states lies in shells that aren't named, such as most elements' outer s, or in no orbital, as between the atoms. Most metals' empty p shells aren't projected on, so their neighbours' counts and shares take in part of that weight.", "These states are calculated without spin–orbit coupling, which would split In 5p.", "The remaining notes are on the crystal's structure and ground state.", "Nearly all the compounds of Fr from which the hull is built are copies of like elements' compounds, so a missing competing phase is likelier than usual.", "The gap of a halide in r²SCAN+rVV10 is typically 25 to 35% too narrow, by our tests."], "values": {"filled_shells": {"In 5s": {"electrons_per_atom": 0.9, "centre_eV": -7.43, "lower_mark_eV": -15.6, "upper_mark_eV": -3.3}, "In 5p": {"electrons_per_atom": 1.4, "centre_eV": null, "lower_mark_eV": null, "upper_mark_eV": -3.0}, "Ga 4s": {"electrons_per_atom": 1.9, "centre_eV": -2.85, "lower_mark_eV": -6.3, "upper_mark_eV": -0.2}, "Ga 4p": {"electrons_per_atom": 1.0, "centre_eV": null, "lower_mark_eV": null, "upper_mark_eV": -2.7}, "Cl 3p": {"electrons_per_atom": 5.5, "centre_eV": -2.8, "lower_mark_eV": -4.9, "upper_mark_eV": -2.0}}, "shares_within_0.3_eV_of_the_valence_band_top_percent": {"Ga 4s": 46, "Cl 3p": 46, "In 5p": 2, "In 5s": 1, "the rest": 4}, "shares_within_0.3_eV_of_the_conduction_band_bottom_percent": {"In 5s": 39, "Ga 4p": 29, "Cl 3p": 19, "Ga 4s": 1, "In 5p": 1, "the rest": 12}, "shares_of_the_highest_filled_state_percent": {"Cl 3p": 49, "Ga 4s": 45, "In 5s": 3, "the rest": 4}, "shares_of_the_lowest_empty_state_percent": {"In 5s": 40, "Ga 4p": 32, "Cl 3p": 17, "the rest": 12}}, "structure": {"cell": {"a": 10.719}, "sites": [["Fr", "8c", 0.25, 0.25, 0.25], ["In", "4a", 0, 0, 0], ["Ga", "4b", 0.5, 0.5, 0.5], ["Cl", "24e", 0.2362, 0, 0]], "relaxed_in": "r²SCAN+rVV10", "starting_structure": "a guess, made by putting other elements into another crystal's structure, with its cell estimated from like compounds, by learned potentials and a fit to DFT's volumes"}, "ground_state": {"method": "r²SCAN+rVV10", "program": "our DFT code", "energy_above_hull_meV_per_atom": 40, "magnetic_order": "none"}, "notes_on_the_results": {"notes": ["Part of In 5p lies far down, among the s bands, which pull its lower mark down to −15.2 eV, and can pull its centre too, which comes out at −8.47 eV, so neither is given as a value.", "Part of Ga 4p lies far down, among the s bands, which pull its lower mark down to −15.4 eV, and can pull its centre too, which comes out at −6.32 eV, so neither is given as a value."]}, "run_times": {"this_property": ["Our DFT code, r²SCAN+rVV10 single point with density of states (10 atoms, 4×4×4 k-mesh, 9×9×9 k-mesh for the density of states): 16 s on 16 vCPUs (Intel Xeon)."]}}